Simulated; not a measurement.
{"series": "Thermal ALD from RuH2(PF3)4 and Al(C2H5)3", "what_changes": "the film or its face", "about": "These values are gathered from the members' own records, and the series may have further members that aren't given here. A pair of members is compared in the methods that have both. The methods disagree on it if two put it in opposite orders, each by more than any stated margin, and it's otherwise too close to tell if one is within that margin. Signs are counted likewise. A percentage is null where the mean size is within the margin. Agreement between methods doesn't show that they're right.", "quantities": [{"quantity": "the lowest temperature at which the precursor by itself goes on depositing its metal, or a carbide, nitride, oxide or phosphide of it, in K", "methods_and_checks": ["Our own mean-field simulations of thermal ALD on one face of the film, every 25 °C from 50 to 650 °C, with rate constants from plane-wave DFT: rev-vdW-DF2's structures and vibrations, and each functional's single points. Doses are 10 Pa of the precursor for 2 s and 100 Pa of each co-reactant for 10 s. optB88-vdW is close kin to rev-vdW-DF2, and RPBE has no dispersion, which can give a molecule a false barrier to landing. The model has only the film's own surface and buries free carbon only where a quantity says so, so it can miss the decomposition that ends a real window. It assumes that by-products never return, so that an uphill cycle can run, that a dose of Si or B limits itself, and that just one layer of a compound film can react in a cycle, and mixes freely. It also assumes that H and a co-reactant's own species don't crowd the precursor's, though in DFT's layers they do. Many windows rest on that, so a note gives rev-vdW-DF2's value with shared crowding where it differs. Each cycle has its own list of steps, whose choice can change a carbon-bearing precursor's growth hundreds of times, and decide whether there is any. A full layer can jam, since a step's products need their whole size in it, which can give a false lack of growth. Growth can be very sensitive to those sizes: making one residue 7% smaller cut one cycle's a hundredfold, and giving fragments that differ only in H their own sizes, in place of one, moved some onsets by over 200 K, in several functionals alike. Growth counts as the film's where it's near its composition, the precursor doesn't go on depositing with its residues, and no one foreign solid stays favoured, with over one atom a nm² of its foreign elements on the face, through all the doses (in unlimited growth, the precursor's) of the last cycle, or of most of the last ones where they swing. One usually is after some dose, so a real film may be impure. Growth doesn't count as self-limited where a longer dose of the precursor, or of a co-reactant with Al or Zn, was found to raise the deposit steeply, to several layers. All four functionals put every checked deposition from a halide, a carbonyl or RuO4 too far uphill, by about half of its enthalpy's mean size, so a lack of growth, or etching, may be false even where they agree. This model missed our pass mark against published processes (70% of each outcome right, and temperatures within 50 K, better than guessing their median and 75% in order). So did an earlier version, whose cases guided its changes. It ran at its own doses, on flat faces, and is fitted to no case, but wasn't built blind to any. Growth counted, self-limited or not, at any temperature that the paper tried, unless one foreign solid stayed favoured. The figures are rev-vdW-DF2's. Its new cases are too few for a pass. Of 6 processes that grew the metal, it grew it in 3, but all of those are just old cases with one more dose. In 6 that grew an oxide or a nitride, it grew no metal, but nothing else either. For 7 precursors, its temperatures of decomposition were a mean 219 K from the published ones (42% of the absolute temperature; +162 K with its sign), or 120 K (23%; +40 K) if their carbon can become graphite, against 85 K for guessing their median. Many of the published ones are only upper bounds, and one is disputed. On the old cases, which are no test of the changes, it grew the metal in 19 of the 24 that did (RPBE in 4, and rev-vdW-DF2 in 2 if every adsorbate crowds every other), and wrongly in 3 of the 11 that didn't. It was off by 78 K (16%; +58 K) in 18 lowest reported temperatures of growth, against 47 K for guessing, and by 267 K (50%; +255 K) in 8 of decomposition, or 126 K (24%; +37 K) with graphite, against 86 K. Temperatures outside 50 to 650 °C count as those ends, and without graphite 9 of the 15 precursors didn't decompose below 650 °C. Most of the processes that grew the metal burn the ligands of Ru, Rh or Ir, and none confirms the model's growth from a chloride, or of a silicide or an aluminide. The model also missed our pass mark on published processes for Co, Cu, Ni, Pt, W and four nitrides, with no silicide or aluminide among them. They were listed beforehand, but the model was then changed after runs on closely related cycles, and a few weren't calculated. In rev-vdW-DF2 it grew the metal in 13 of 15 that did (7 if every adsorbate crowds every other, and 4 in RPBE), though two of those were only a Cu precursor's own decomposition. The count stayed at 13 until more of nitrogen's steps were added, which made it 14, but that came after these results had been seen, so the gain is no test. It grew the metal in just 2 of 12 more that had been set aside as poorer tests. It grew a conducting nitride in 2 of 10 that did, and only from 450 °C. Of 28 that gave an oxide, another nitride or nothing, it wrongly grew the conductor in 11 (4 with that crowding), and nothing in 14. With O₂ or O₃ as the only co-reactant, all 12 processes of Co, Cu, Ni and W really gave oxides, but it gave the metal in 7. It was off by a mean 122 K (23% of the absolute temperature; +89 K with its sign) in 11 lowest reported temperatures of growth, most of all on the nitrides, against 79 K for guessing their median. In 11 temperatures of decomposition, many only bounds and none on Cu or Ni, it was off by 264 K (51%; +264 K), or 135 K (26%; +84 K) with graphite, against 66 K. Those figures count as 650 °C the 2 that didn't grow below that, and the 7 that didn't decompose (1 with graphite)."], "members": [{"member": "RuAl(100)", "note": "None up to 923 K in RPBE. With shared crowding, 698 K. Any metal from the precursor by itself grows at this compound face's rates, though it would soon cover the face, so such growth may be false. AlF3 leaves as fast as its vapour pressure in the model allows at 425 °C in optB88-vdW. That rate is an upper bound, and the pressure can be several powers of ten off, so any etching, onset or end of growth there is unsure.", "rev-vdW-DF2": 673.0, "r²SCAN+rVV10": 723.0, "optB88-vdW": 798.0}, {"member": "RuAl(110)", "note": "None up to 923 K in RPBE. With shared crowding, 623 K. Any metal from the precursor by itself grows at this compound face's rates, though it would soon cover the face, so such growth may be false.", "rev-vdW-DF2": 398.0, "r²SCAN+rVV10": 448.0, "optB88-vdW": 373.0}], "agreement": {"margin": 25.0, "all methods": {"on_each_member's_sign": {"agree": 2, "disagree": 0}, "on_each_pair's_order": {"agree": 1, "disagree": 0}}, "r²SCAN+rVV10 against rev-vdW-DF2": {"on_each_member's_sign": {"agree": 2, "disagree": 0}, "on_each_pair's_order": {"agree": 1, "disagree": 0}, "mean_difference": 50.0, "mean_absolute_difference_as_percent_of_the_mean_size": 9.3, "mean_absolute_difference_in_changes_between_members_as_percent_of_their_mean_size": 0.0}, "optB88-vdW against rev-vdW-DF2": {"on_each_member's_sign": {"agree": 2, "disagree": 0}, "on_each_pair's_order": {"agree": 1, "disagree": 0}, "mean_difference": 50.0, "mean_absolute_difference_as_percent_of_the_mean_size": 14.0, "mean_absolute_difference_in_changes_between_members_as_percent_of_their_mean_size": 54.5}}}, {"quantity": "the width of the film's window of self-limited growth up to 400 °C, in K (25 for each temperature in it)", "methods_and_checks": ["Our own mean-field simulations of thermal ALD on one face of the film, every 25 °C from 50 to 650 °C, with rate constants from plane-wave DFT: rev-vdW-DF2's structures and vibrations, and each functional's single points. Doses are 10 Pa of the precursor for 2 s and 100 Pa of each co-reactant for 10 s. optB88-vdW is close kin to rev-vdW-DF2, and RPBE has no dispersion, which can give a molecule a false barrier to landing. The model has only the film's own surface and buries free carbon only where a quantity says so, so it can miss the decomposition that ends a real window. It assumes that by-products never return, so that an uphill cycle can run, that a dose of Si or B limits itself, and that just one layer of a compound film can react in a cycle, and mixes freely. It also assumes that H and a co-reactant's own species don't crowd the precursor's, though in DFT's layers they do. Many windows rest on that, so a note gives rev-vdW-DF2's value with shared crowding where it differs. Each cycle has its own list of steps, whose choice can change a carbon-bearing precursor's growth hundreds of times, and decide whether there is any. A full layer can jam, since a step's products need their whole size in it, which can give a false lack of growth. Growth can be very sensitive to those sizes: making one residue 7% smaller cut one cycle's a hundredfold, and giving fragments that differ only in H their own sizes, in place of one, moved some onsets by over 200 K, in several functionals alike. Growth counts as the film's where it's near its composition, the precursor doesn't go on depositing with its residues, and no one foreign solid stays favoured, with over one atom a nm² of its foreign elements on the face, through all the doses (in unlimited growth, the precursor's) of the last cycle, or of most of the last ones where they swing. One usually is after some dose, so a real film may be impure. Growth doesn't count as self-limited where a longer dose of the precursor, or of a co-reactant with Al or Zn, was found to raise the deposit steeply, to several layers. All four functionals put every checked deposition from a halide, a carbonyl or RuO4 too far uphill, by about half of its enthalpy's mean size, so a lack of growth, or etching, may be false even where they agree. This model missed our pass mark against published processes (70% of each outcome right, and temperatures within 50 K, better than guessing their median and 75% in order). So did an earlier version, whose cases guided its changes. It ran at its own doses, on flat faces, and is fitted to no case, but wasn't built blind to any. Growth counted, self-limited or not, at any temperature that the paper tried, unless one foreign solid stayed favoured. The figures are rev-vdW-DF2's. Its new cases are too few for a pass. Of 6 processes that grew the metal, it grew it in 3, but all of those are just old cases with one more dose. In 6 that grew an oxide or a nitride, it grew no metal, but nothing else either. For 7 precursors, its temperatures of decomposition were a mean 219 K from the published ones (42% of the absolute temperature; +162 K with its sign), or 120 K (23%; +40 K) if their carbon can become graphite, against 85 K for guessing their median. Many of the published ones are only upper bounds, and one is disputed. On the old cases, which are no test of the changes, it grew the metal in 19 of the 24 that did (RPBE in 4, and rev-vdW-DF2 in 2 if every adsorbate crowds every other), and wrongly in 3 of the 11 that didn't. It was off by 78 K (16%; +58 K) in 18 lowest reported temperatures of growth, against 47 K for guessing, and by 267 K (50%; +255 K) in 8 of decomposition, or 126 K (24%; +37 K) with graphite, against 86 K. Temperatures outside 50 to 650 °C count as those ends, and without graphite 9 of the 15 precursors didn't decompose below 650 °C. Most of the processes that grew the metal burn the ligands of Ru, Rh or Ir, and none confirms the model's growth from a chloride, or of a silicide or an aluminide. The model also missed our pass mark on published processes for Co, Cu, Ni, Pt, W and four nitrides, with no silicide or aluminide among them. They were listed beforehand, but the model was then changed after runs on closely related cycles, and a few weren't calculated. In rev-vdW-DF2 it grew the metal in 13 of 15 that did (7 if every adsorbate crowds every other, and 4 in RPBE), though two of those were only a Cu precursor's own decomposition. The count stayed at 13 until more of nitrogen's steps were added, which made it 14, but that came after these results had been seen, so the gain is no test. It grew the metal in just 2 of 12 more that had been set aside as poorer tests. It grew a conducting nitride in 2 of 10 that did, and only from 450 °C. Of 28 that gave an oxide, another nitride or nothing, it wrongly grew the conductor in 11 (4 with that crowding), and nothing in 14. With O₂ or O₃ as the only co-reactant, all 12 processes of Co, Cu, Ni and W really gave oxides, but it gave the metal in 7. It was off by a mean 122 K (23% of the absolute temperature; +89 K with its sign) in 11 lowest reported temperatures of growth, most of all on the nitrides, against 79 K for guessing their median. In 11 temperatures of decomposition, many only bounds and none on Cu or Ni, it was off by 264 K (51%; +264 K), or 135 K (26%; +84 K) with graphite, against 66 K. Those figures count as 650 °C the 2 that didn't grow below that, and the 7 that didn't decompose (1 with graphite)."], "members": [{"member": "RuAl(100)", "note": "Any metal from the precursor by itself grows at this compound face's rates, though it would soon cover the face, so such growth may be false. AlF or AlF3 leaves as fast as its vapour pressure in the model allows at 475 to 550 °C in r²SCAN+rVV10; 425 °C in optB88-vdW. That rate is an upper bound, and the pressure can be several powers of ten off, so any etching, onset or end of growth there is unsure.", "rev-vdW-DF2": 0.0, "r²SCAN+rVV10": 0.0, "optB88-vdW": 0.0, "RPBE": 0.0}, {"member": "RuAl(110)", "note": "Any metal from the precursor by itself grows at this compound face's rates, though it would soon cover the face, so such growth may be false.", "rev-vdW-DF2": 0.0, "r²SCAN+rVV10": 0.0, "optB88-vdW": 0.0, "RPBE": 0.0}], "agreement": {"margin": 25.0, "all methods but RPBE": {"on_each_member's_sign": {"agree": 0, "disagree": 0, "too_close_to_tell": 2}, "on_each_pair's_order": {"agree": 0, "disagree": 0, "too_close_to_tell": 1}}, "all methods": {"on_each_member's_sign": {"agree": 0, "disagree": 0, "too_close_to_tell": 2}, "on_each_pair's_order": {"agree": 0, "disagree": 0, "too_close_to_tell": 1}}, "r²SCAN+rVV10 against rev-vdW-DF2": {"on_each_member's_sign": {"agree": 0, "disagree": 0, "too_close_to_tell": 2}, "on_each_pair's_order": {"agree": 0, "disagree": 0, "too_close_to_tell": 1}, "mean_difference": 0.0, "mean_absolute_difference_as_percent_of_the_mean_size": null, "mean_absolute_difference_in_changes_between_members_as_percent_of_their_mean_size": null}, "optB88-vdW against rev-vdW-DF2": {"on_each_member's_sign": {"agree": 0, "disagree": 0, "too_close_to_tell": 2}, "on_each_pair's_order": {"agree": 0, "disagree": 0, "too_close_to_tell": 1}, "mean_difference": 0.0, "mean_absolute_difference_as_percent_of_the_mean_size": null, "mean_absolute_difference_in_changes_between_members_as_percent_of_their_mean_size": null}, "RPBE against rev-vdW-DF2": {"on_each_member's_sign": {"agree": 0, "disagree": 0, "too_close_to_tell": 2}, "on_each_pair's_order": {"agree": 0, "disagree": 0, "too_close_to_tell": 1}, "mean_difference": 0.0, "mean_absolute_difference_as_percent_of_the_mean_size": null, "mean_absolute_difference_in_changes_between_members_as_percent_of_their_mean_size": null}}}]}